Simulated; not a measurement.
{"series": "Defects between the sites in monoclinic ZrO2, at the charge -1", "what_changes": "the guest", "about": "These values are gathered from the members' own records, and the series may have further members that aren't given here. A pair of members is compared in the methods that have both. The methods disagree on it if two put it in opposite orders, each by more than any stated margin, and it's otherwise too close to tell if one is within that margin. Signs are counted likewise. A percentage is null where the mean size is within the margin. Agreement between methods doesn't show that they're right.", "quantities": [{"quantity": "the relaxation volume with the Fermi level tied to the valence band's edge, in Å³", "methods_and_checks": ["Plane-wave PAW DFT, from supercells' stresses, with each method on its own lattice. Against measurements, and as a share of their mean size, HSE06 missed the volumes of 12 dopants in Si, Ge, GaAs and diamond by 20% on average, the pressure shifts of 16 levels in Si, Ge, GaAs and InP by 19%, and the traceless dipoles of 6 defects in Si and diamond by 26%, with every clear sign right. Most of those levels' shifts are largely the band's own. No other host was checked, and so no oxide or nitride."], "members": [{"member": "an interstitial F", "HSE06": 2.0, "DD-r²SCAN": 3.5, "r²SCAN": 3.8}, {"member": "an interstitial H", "HSE06": 2.8, "DD-r²SCAN": 4.5, "r²SCAN": 4.7}, {"member": "an interstitial N", "HSE06": 4.7, "DD-r²SCAN": 7.0, "r²SCAN": 7.0}], "agreement": {"margin": 0.7, "all methods": {"on_each_member's_sign": {"agree": 3, "disagree": 0}, "on_each_pair's_order": {"agree": 3, "disagree": 0}}, "DD-r²SCAN against HSE06": {"on_each_member's_sign": {"agree": 3, "disagree": 0}, "on_each_pair's_order": {"agree": 3, "disagree": 0}, "mean_difference": 1.83, "mean_absolute_difference_as_percent_of_the_mean_size": 57.9, "mean_absolute_difference_in_changes_between_members_as_percent_of_their_mean_size": 29.6}, "r²SCAN against HSE06": {"on_each_member's_sign": {"agree": 3, "disagree": 0}, "on_each_pair's_order": {"agree": 3, "disagree": 0}, "mean_difference": 2.0, "mean_absolute_difference_as_percent_of_the_mean_size": 63.2, "mean_absolute_difference_in_changes_between_members_as_percent_of_their_mean_size": 18.5}}}]}